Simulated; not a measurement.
{"formula": "Sr2Cu2PuS5", "space_group": "C2/m", "property": "Bader charges", "method": {"name": "r²SCAN, with Bader's analysis of the density", "program": "our DFT code", "known_error": "In our tests on over 100 crystals, our DFT code's and VASP's mean charges of an element differed by 0.01 e in the median, and by about 0.3 e at most, in perchlorates, where our DFT code's match a calculation with all the electrons."}, "notes": ["Sites are numbered by element in the order of the structure's list, and are given only where an element's atoms differ by 0.05 e or more.", "A Bader charge is not an oxidation state: in a salt it's usually smaller, and in an alloy it also counts how the atoms share the space.", "Our own script averages the atoms' charges, and gives any maximum of the density on a bond between two like atoms of a non-metal or metalloid to those atoms.", "The values leave out spin–orbit coupling.", "The remaining notes are on the crystal's structure and ground state.", "A partly filled 5f shell has several states in r²SCAN, and a calculation can end in one that is up to 0.1 eV per atom above the lowest, with another gap and another ranking of the magnetic orders.", "r²SCAN puts the filled 5f levels of plutonium too high and the empty ones too low, so the real gap may be much wider than r²SCAN's.", "The ground state's two gaps alone don't show whether spin–orbit coupling has inverted the bands.", "r²SCAN can choose the wrong magnetic order, or give one to a crystal that really has none."], "caution": "The crystal's structure or ground state is in some doubt; see the notes after the results.", "values": {"mean_charges_e": {"Sr": 1.55, "Cu": 0.48, "Pu": 1.87, "S": -1.19}, "charges_of_unlike_sites_e": {"S1": -1.29, "S2": -1.14, "S3": -1.19}, "mean_basin_volumes_Å3": {"Sr": 18.7, "Cu": 13.1, "Pu": 18.4, "S": 26.9}}, "structure": {"cell": {"a": 13.027, "b": 3.99, "c": 9.303, "beta": 116.27}, "sites": [["Sr", "4i", 0.1717, 0, 0.7009], ["Cu", "4i", 0.4399, 0, 0.6987], ["Pu", "2a", 0, 0, 0], ["S", "2d", 0, 0.5, 0.5], ["S", "4i", 0.1554, 0, 0.3082], ["S", "4i", 0.3854, 0, 0.0698]], "relaxed_in": "r²SCAN", "starting_structure": "a guess, made by putting other elements into another crystal's structure, and relaxing or resizing it with learned potentials"}, "ground_state": {"method": "r²SCAN", "program": "our DFT code", "energy_above_hull_meV_per_atom": 0, "magnetic_order": "ferromagnetic", "kind_of_order_is_decided_in_this_method": false}, "notes_on_the_results": {"notes": ["The remaining notes are on the crystal's structure and ground state.", "The ground state's moments on plutonium are the spins alone, without the orbital moments that spin–orbit coupling brings. The real moments on plutonium, and their order, may be quite different, or they may vanish.", "The magnetic order is undecided, since the lowest states are too close to rank with confidence.", "The magnetic order is in doubt, since the runs that ranked the orders may have filled the orbitals differently."]}, "run_times": {"this_property": ["Our DFT code, r²SCAN single point with Bader charges (10 atoms, 432 k-points, spin-polarised): 32 s on 16 vCPUs (AMD EPYC)."]}}